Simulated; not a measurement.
{"material": "P4/nmm BiOBr(001) on Pbca ZnSb(100)", "family": "junctions of semiconductors and insulators", "design": {"substrate": "ZnSb", "film": "BiOBr", "fit": 1}, "method": "One abrupt interface between two stoichiometric slabs in vacuum, at 0 K, with the film strained to the substrate. Indices are on the axes of each space group's standard setting. Each crystal was relaxed beforehand in r²SCAN+rVV10 in VASP. The learned potential PET-MAD ranked its faces and endings, and with D3 chose the arrangement, and but for magnetic metals and some other magnets set the film's thinning and inner displacements and each slab's far face, which DFT holds as they are. r²SCAN+rVV10 in our DFT code (PAW, 480 eV, dipole correction) relaxed up to 6 Å on each side of the interface, and the same atoms of each slab alone, for up to three pairs of endings. The values are those of the pair with the highest work of separation less the cost of its two cuts, which is the potential's less what the bare slabs gain in DFT. Band edges are those of the unstrained bulk crystals in HSE06, plus any spin–orbit shift, lined up by the atoms' potentials in each slab's middle, and followed to the interface along any field there. The spin–orbit shifts of BiOBr are HSE06's own, on that build. They're how far the whole zone's edges move, against the mean potential, when the coupling is turned on. The spin–orbit shifts of ZnSb are from r²SCAN in VASP.", "check_against_measurements": {"summary": "The valence offsets were compared with published measurements on 103 pairs, whatever face was measured, and the conduction offsets on 40, many of them derived from measured gaps. They were 0.91 and 0.93 eV off (root mean square). Half of the valence offsets were within 0.38 eV, but 19 missed by over 1 eV, and the worst by 3.9 eV. Sorted afterwards, those with a face that is said to be made neutral by a partly filled plane, or with a warning of a field, did no better than predicting no change, and those with a gap of over 6 eV were about 1.2 eV off. The work and the dipole are unchecked. About a fifth of the library was added after this comparison: most of its magnets, ordered alloys and semimetals, every crystal of over 24 atoms, and those with Pr, Nd or a noble gas.", "properties": {"valence offset": {"bar": "missed, with a mean error in a change of 0.92 eV, against a bar of 0.35 and 1.76 for predicting no change", "least_change_taken_as_resolved": "0.95 eV"}, "conduction offset": {"bar": "missed, with a mean error in a change of 0.70 eV, against a bar of 0.35 and 1.42 for predicting no change", "least_change_taken_as_resolved": "0.95 eV"}}}, "warnings": ["Nothing tests how far the two crystals would react in time, or whether this interface could be grown. Other faces, endings or oxygen contents can give very different values."], "caution": "Some of these results are doubtful; see the notes after them.", "substrate": {"formula": "ZnSb", "space_group": "Pbca", "lattice_lengths_A": [6.194, 7.691, 8.097], "face": "(100)", "cells_in_the_ending": 1, "outer_planes_before_relaxing": "Sb₂, Zn₂ at 0.6 Å, Zn₂ at 1.1 Å, Sb₂ at 1.8 Å", "on_the_relaxed_bare_face": "each element's outermost atom lies at a depth of 0.0 Å for Sb and 1.3 Å for Zn", "hse06_gap_eV": 0.57, "r2scan_rvv10_gap_without_spin_orbit_coupling_eV": 0.43, "spin_orbit_coupling_included": true, "bare_ionisation_energy_eV": 4.74, "bare_electron_affinity_eV": 4.16}, "film": {"formula": "BiOBr", "space_group": "P4/nmm", "lattice_lengths_A": [3.926, 3.926, 8.146], "face": "(001)", "cells_in_the_ending": 1, "outer_planes_before_relaxing": "Br, Bi at 1.5 Å, O₂ at 2.8 Å", "on_the_relaxed_bare_face": "each element's outermost atom lies at a depth of 0.0 Å for Br, 1.6 Å for Bi and 2.8 Å for O", "note": "The lattice lengths are the unstrained crystal's, and the bare levels the strained film's.", "hse06_gap_eV": 2.68, "r2scan_rvv10_gap_without_spin_orbit_coupling_eV": 2.52, "spin_orbit_coupling_included": true, "bare_ionisation_energy_eV": 7.85, "bare_electron_affinity_eV": 5.18}, "fit": "4 cells of BiOBr(001) on 1 of ZnSb(100), with [010] along [010], in 62.3 Å² and 136 atoms; the film is strained by +3.1% and −2.0% in the plane and −0.4% along its normal", "values": {"valence_offset_eV": null, "conduction_offset_eV": null, "work_of_separation_J_per_m2": 0.23, "shortest_distance_across_A": 3.48, "interface_dipole_eV": null, "alignment": null}, "standard_errors": {"valence_offset_eV": null, "conduction_offset_eV": null, "interface_dipole_eV": null}, "definitions": {"valence_offset_eV": "The film's valence edge less the substrate's.", "conduction_offset_eV": "The film's conduction edge less the substrate's.", "work_of_separation_J_per_m2": "The energy to part the interface into two relaxed slabs, with the film still strained.", "shortest_distance_across_A": "The shortest distance between an atom of the substrate and one of the film.", "interface_dipole_eV": "How far joining raises the film's levels against the substrate's, from where a common vacuum level puts them.", "standard_errors": "Rough allowances for tied endings, a field in a slab, charge in r²SCAN's bands or a semimetal's gap on the k-mesh. They aren't statistical, and leave out the method's own error."}, "search": ["the learned potential PET-MAD, with D3's dispersion, relaxed 32 placings, and has a work of separation of 0.28 J/m² for this one", "ZnSb ends, before relaxing and in one cell of its face, in Sb₂, Zn₂ at 0.6 Å, Zn₂ at 1.1 Å, Sb₂ at 1.8 Å", "BiOBr ends, before relaxing and in one cell of its face, in Br, Bi at 1.5 Å, O₂ at 2.8 Å"], "other_endings": [], "bonding": "shortest distance across 3.48 Å (Br–Sb, the film's atom first); contacts within 1.17 times their covalent radii and 0.7 Å of both atoms' shortest: none", "structure": {"cell_A": [[7.692, 0.0, 0.0], [0.0, 8.097, 0.0], [0.0, 0.0, 61.44]], "symbols": "Sb Sb Zn Zn Zn Zn Sb Sb Sb Sb Zn Zn Zn Zn Sb Sb Sb Sb Zn Zn Zn Zn Sb Sb Sb Sb Zn Zn Zn Zn Sb Sb Sb Sb Zn Zn Zn Zn Sb Sb Sb Sb Zn Zn Zn Zn Sb Sb Sb Sb Zn Zn Zn Zn Sb Sb Sb Sb Zn Zn Zn Zn Sb Sb Br Bi O O Bi Br Br Bi O O Bi Br Br Bi O O Bi Br Br Bi O O Bi Br Br Bi O O Bi Br Br Bi O O Bi Br Br Bi O O Bi Br Br Bi O O Bi Br Br Bi O O Bi Br Br Bi O O Bi Br Br Bi O O Bi Br Br Bi O O Bi Br", "substrate_atoms": 64, "positions_from_the_learned_potential_A": [[4.52, 4.88, 6.51], [7.01, 0.85, 6.52], [0.89, 2.4, 7.84], [2.95, 6.44, 7.83], [6.51, 5.24, 8.17], [5.02, 1.19, 8.18], [3.3, 3.21, 8.47], [0.54, 7.26, 8.47], [4.5, 7.26, 9.91], [7.04, 3.21, 9.91], [0.8, 1.01, 10.57], [3.04, 5.05, 10.57], [6.89, 7.06, 11.02], [4.65, 3.01, 11.02], [3.21, 0.89, 11.68], [0.64, 4.93, 11.68], [4.49, 4.93, 13.01], [7.05, 0.89, 13.01], [0.81, 3.02, 13.65], [3.04, 7.07, 13.65], [6.88, 5.07, 14.14], [4.65, 1.02, 14.14], [3.21, 3.16, 14.78], [0.64, 7.21, 14.78], [4.49, 7.21, 16.11], [7.05, 3.16, 16.11], [0.81, 1.02, 16.75], [3.04, 5.07, 16.75], [6.88, 7.07, 17.23], [4.65, 3.02, 17.23], [3.21, 0.89, 17.87], [0.64, 4.93, 17.87], [4.49, 4.93, 19.21], [7.05, 0.89, 19.21], [0.81, 3.02, 19.85], [3.04, 7.07, 19.85], [6.88, 5.07, 20.33], [4.65, 1.02, 20.33], [3.21, 3.16, 20.97], [0.64, 7.21, 20.97], [4.49, 7.21, 22.3], [7.05, 3.16, 22.3], [0.81, 1.02, 22.94], [3.04, 5.07, 22.94], [6.88, 7.07, 23.43], [4.65, 3.02, 23.43], [3.21, 0.89, 24.07], [0.64, 4.93, 24.07], [4.52, 4.96, 25.34], [7.02, 0.91, 25.34], [0.79, 3.0, 26.06], [3.06, 7.05, 26.06], [6.9, 5.07, 26.51], [4.63, 1.02, 26.51], [3.21, 3.25, 27.13], [0.64, 7.3, 27.13], [4.39, 7.27, 28.59], [7.17, 3.22, 28.59], [1.2, 1.19, 28.9], [2.66, 5.24, 28.91], [6.79, 6.51, 29.24], [4.76, 2.46, 29.23], [3.22, 0.89, 30.54], [0.64, 4.94, 30.54], [0.07, 0.64, 54.93], [1.99, 2.66, 53.35], [0.07, 2.66, 52.08], [1.99, 0.64, 52.14], [0.07, 0.64, 50.87], [1.99, 2.66, 49.34], [0.07, 0.64, 46.79], [1.99, 2.67, 45.25], [0.07, 2.66, 43.98], [1.99, 0.64, 44.03], [0.07, 0.64, 42.77], [1.99, 2.66, 41.23], [0.07, 0.64, 38.68], [1.99, 2.67, 37.17], [0.06, 2.67, 35.89], [1.99, 0.64, 35.95], [0.05, 0.64, 34.71], [1.99, 2.66, 33.14], [3.91, 0.64, 54.93], [5.83, 2.66, 53.35], [3.91, 2.66, 52.08], [5.84, 0.64, 52.14], [3.91, 0.64, 50.87], [5.84, 2.66, 49.34], [3.91, 0.64, 46.79], [5.84, 2.67, 45.25], [3.91, 2.66, 43.98], [5.84, 0.64, 44.03], [3.91, 0.64, 42.77], [5.84, 2.66, 41.23], [3.91, 0.64, 38.68], [5.83, 2.67, 37.18], [3.91, 2.67, 35.89], [5.83, 0.65, 35.95], [3.91, 0.64, 34.69], [5.84, 2.68, 33.06], [0.07, 4.69, 54.93], [1.99, 6.71, 53.35], [0.07, 6.71, 52.08], [1.99, 4.69, 52.14], [0.07, 4.69, 50.87], [1.99, 6.71, 49.34], [0.07, 4.69, 46.79], [1.99, 6.71, 45.25], [0.07, 6.71, 43.98], [1.99, 4.69, 44.03], [0.07, 4.69, 42.77], [1.99, 6.71, 41.23], [0.07, 4.69, 38.68], [1.99, 6.72, 37.17], [0.06, 6.72, 35.89], [1.98, 4.69, 35.95], [0.06, 4.69, 34.69], [1.97, 6.7, 33.14], [3.91, 4.69, 54.93], [5.83, 6.71, 53.35], [3.91, 6.71, 52.08], [5.84, 4.69, 52.14], [3.91, 4.69, 50.87], [5.84, 6.71, 49.34], [3.91, 4.69, 46.79], [5.84, 6.71, 45.25], [3.91, 6.71, 43.98], [5.84, 4.69, 44.03], [3.91, 4.69, 42.77], [5.84, 6.71, 41.23], [3.91, 4.69, 38.68], [5.83, 6.72, 37.18], [3.91, 6.72, 35.89], [5.83, 4.69, 35.95], [3.92, 4.69, 34.71], [5.81, 6.74, 33.06]], "relaxed_positions_A": [[4.52, 4.88, 6.51], [7.01, 0.85, 6.52], [0.89, 2.4, 7.84], [2.95, 6.44, 7.83], [6.51, 5.24, 8.17], [5.02, 1.19, 8.18], [3.3, 3.21, 8.47], [0.54, 7.26, 8.47], [4.5, 7.26, 9.91], [7.04, 3.21, 9.91], [0.8, 1.01, 10.57], [3.04, 5.05, 10.57], [6.89, 7.06, 11.02], [4.65, 3.01, 11.02], [3.21, 0.89, 11.68], [0.64, 4.93, 11.68], [4.49, 4.93, 13.01], [7.05, 0.89, 13.01], [0.81, 3.02, 13.65], [3.04, 7.07, 13.65], [6.88, 5.07, 14.14], [4.65, 1.02, 14.14], [3.21, 3.16, 14.78], [0.64, 7.21, 14.78], [4.49, 7.21, 16.11], [7.05, 3.16, 16.11], [0.81, 1.02, 16.75], [3.04, 5.07, 16.75], [6.88, 7.07, 17.23], [4.65, 3.02, 17.23], [3.21, 0.89, 17.87], [0.64, 4.93, 17.87], [4.49, 4.93, 19.21], [7.05, 0.89, 19.21], [0.81, 3.02, 19.85], [3.04, 7.07, 19.85], [6.88, 5.07, 20.33], [4.65, 1.02, 20.33], [3.21, 3.16, 20.97], [0.64, 7.21, 20.97], [4.49, 7.21, 22.3], [7.05, 3.16, 22.3], [0.81, 1.02, 22.94], [3.04, 5.07, 22.94], [6.88, 7.07, 23.43], [4.65, 3.02, 23.43], [3.21, 0.89, 24.07], [0.64, 4.93, 24.07], [4.52, 4.94, 25.37], [7.02, 0.89, 25.37], [0.78, 3.0, 26.04], [3.08, 7.04, 26.04], [6.91, 5.03, 26.55], [4.64, 0.98, 26.54], [3.19, 3.21, 27.1], [0.67, 7.26, 27.11], [4.38, 7.23, 28.6], [7.17, 3.19, 28.6], [1.19, 1.14, 28.92], [2.67, 5.19, 28.92], [6.82, 6.54, 29.22], [4.74, 2.5, 29.22], [3.24, 0.88, 30.53], [0.62, 4.93, 30.53], [0.06, 0.66, 54.97], [1.98, 2.68, 53.39], [0.06, 2.68, 52.13], [1.98, 0.66, 52.18], [0.06, 0.66, 50.92], [1.98, 2.68, 49.39], [0.06, 0.66, 46.84], [1.98, 2.68, 45.3], [0.06, 2.68, 44.03], [1.98, 0.66, 44.08], [0.06, 0.66, 42.81], [1.98, 2.68, 41.27], [0.06, 0.66, 38.72], [1.98, 2.68, 37.18], [0.05, 2.68, 35.92], [1.98, 0.66, 35.97], [0.05, 0.66, 34.74], [1.98, 2.69, 33.21], [3.9, 0.66, 54.97], [5.82, 2.68, 53.39], [3.9, 2.68, 52.13], [5.83, 0.66, 52.18], [3.9, 0.66, 50.92], [5.83, 2.68, 49.39], [3.9, 0.66, 46.84], [5.83, 2.68, 45.3], [3.9, 2.68, 44.03], [5.83, 0.66, 44.08], [3.9, 0.66, 42.81], [5.83, 2.68, 41.27], [3.9, 0.66, 38.72], [5.83, 2.68, 37.19], [3.91, 2.69, 35.92], [5.82, 0.66, 35.98], [3.91, 0.66, 34.7], [5.83, 2.69, 33.12], [0.06, 4.71, 54.97], [1.98, 6.73, 53.39], [0.06, 6.73, 52.13], [1.98, 4.71, 52.18], [0.06, 4.71, 50.92], [1.98, 6.73, 49.39], [0.06, 4.71, 46.84], [1.98, 6.73, 45.3], [0.06, 6.73, 44.03], [1.98, 4.71, 44.08], [0.06, 4.71, 42.81], [1.98, 6.73, 41.27], [0.06, 4.71, 38.72], [1.98, 6.73, 37.18], [0.05, 6.74, 35.92], [1.98, 4.71, 35.97], [0.06, 4.7, 34.7], [1.98, 6.73, 33.21], [3.9, 4.71, 54.97], [5.82, 6.73, 53.39], [3.9, 6.73, 52.13], [5.83, 4.71, 52.18], [3.9, 4.71, 50.92], [5.83, 6.73, 49.39], [3.9, 4.71, 46.84], [5.83, 6.73, 45.3], [3.9, 6.73, 44.03], [5.83, 4.71, 44.08], [3.9, 4.71, 42.81], [5.83, 6.73, 41.27], [3.9, 4.71, 38.72], [5.82, 6.73, 37.19], [3.91, 6.73, 35.92], [5.83, 4.71, 35.98], [3.91, 4.7, 34.74], [5.81, 6.75, 33.12]], "largest_force_eV_per_A": 0.049}, "notes_on_the_results": {"warnings": ["The comparison with measurements had no search of the whole zone, and took every spin–orbit shift from r²SCAN, so it doesn't test how the edges of ZnSb and BiOBr are found here."], "why_null": "Values of valence_offset_eV, conduction_offset_eV, interface_dipole_eV and alignment that aren't known to be sound are left out."}, "run_times": ["structure search with the learned potential PET-MAD and D3 (136 atoms): 224 s on 16 vCPUs (AMD EPYC).", "r²SCAN+rVV10 potentials and edges of a bulk crystal in our DFT code, 2 runs (6 to 16 atoms): 6 to 7 s each on 16 vCPUs (AMD EPYC).", "HSE06 band edges of a bulk crystal in our DFT code, 2 runs (6 to 16 atoms): 8 to 23 s each on 16 vCPUs (AMD EPYC).", "r²SCAN+rVV10 relaxation of a slab in our DFT code, 3 runs (64 to 136 atoms): 26 to 372 s each on 16 vCPUs (Intel Xeon).", "r²SCAN+rVV10 single point of a slab in our DFT code, 3 runs (64 to 136 atoms): 59 to 414 s each on 16 vCPUs (Intel Xeon).", "HSE06 band edges of ZnSb, at listed points and over the zone, in our DFT code (16 atoms): 21 s on 16 vCPUs (AMD EPYC).", "HSE06 band edges of BiOBr, at listed points and over the zone, in our DFT code (6 atoms): 13 s on 16 vCPUs (AMD EPYC).", "HSE06 band edges of BiOBr over the zone, without and with spin–orbit coupling, each started from r²SCAN, in our DFT code (6 atoms): 175 s on 16 vCPUs (Intel Xeon)."]}